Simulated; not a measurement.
{"material": "P6₃/mmc WB₂(0001) on P-3m1 CaZn₂As₂(0001)", "family": "metals on semiconductors and insulators", "design": {"substrate": "CaZn2As2", "film": "WB2", "fit": 1}, "method": "One abrupt interface between two stoichiometric slabs in vacuum, at 0 K, with the film strained to the substrate. Indices are on the axes of each space group's standard setting. Each crystal was relaxed beforehand in r²SCAN+rVV10 in VASP. The learned potential PET-MAD ranked its faces and endings, and with D3 chose the arrangement, and but for magnetic metals and some other magnets set the film's thinning and inner displacements and each slab's far face, which DFT holds as they are. r²SCAN+rVV10 in our DFT code (PAW, 480 eV, dipole correction) relaxed up to 6 Å on each side of the interface, and the same atoms of each slab alone, for up to three pairs of endings. The values are those of the pair with the highest work of separation less the cost of its two cuts, which is the potential's less what the bare slabs gain in DFT. Band edges are those of the unstrained bulk crystals in HSE06, plus any spin–orbit shift from r²SCAN in VASP, lined up by the atoms' potentials in each slab's middle, and followed to the interface along any field there.", "check_against_measurements": {"summary": "The barriers were compared with published measurements on 249 pairs, whatever face was measured and with a pair's two barriers related by its measured gap, and were 0.45 eV off for electrons and 0.53 for holes (root mean square), with the largest misses on wide gaps. Their differences between two substrates under one metal beat predicting none, though for electrons only narrowly without the gaps of over 5 eV, but those between two metals on one substrate didn't: they were 0.44 eV off against 0.38, though 70% of those measured at 0.2 eV or more had the right sign. The works were compared with those of 62 pairs, mostly from liquid drops on ceramics or glass and then raised by 28% (the median by which the solid metals' calculated surface energies exceed their liquids' measured surface tensions), and were 0.76 J/m² too high on average, most of all on nitrides, SiC and diamond, and their differences were worse than predicting none (1.04 against 0.54 J/m²). The dipole is unchecked. Where two metals' barriers were calculated to differ by 0.65 eV or more, the measured difference was typically a third of that, so a ranking of metals is the calculation's, and may not hold in real contacts. The 25 electron barriers that were calculated at 0.6 eV or less, with 1.5 eV or more for holes, were 0.5 eV too low on average. About a fifth of the library was added after this comparison: most of its magnets, ordered alloys and semimetals, every crystal of over 24 atoms, and those with Pr, Nd or a noble gas. Eleven electron barriers with those metals, seven of them Cr's, were then 0.77 eV off, or 0.43 without Cr on BN, which was 2.2 eV too low. Three more were stopped unfinished.", "properties": {"electron barrier": {"bar": "missed, with an error in a change of substrate of 0.63 eV, against a bar of 0.40 and 1.31 for predicting no change", "least_change_taken_as_resolved": "0.65 eV"}, "hole barrier": {"bar": "missed, with an error in a change of substrate of 0.80 eV, against a bar of 0.40 and 1.71 for predicting no change", "least_change_taken_as_resolved": "0.8 eV"}}, "failed": {"a barrier's change between two metals on one substrate": "an error of 0.44 eV, against a bar of 0.40 and 0.38 for predicting no change", "work of separation": "an error in a change of 1.04 J/m², against a bar of 0.45 and 0.54 for predicting no change"}}, "known_limit": "Against measurements of liquid metals on crystals with a gap, this method's works of separation did worse than predicting no change. They are those of ideal, clean faces, and can be many times the measured ones, above all on diamond, SiC and nitrides.", "warnings": ["Nothing tests whether the two crystals would react, or whether this interface could be grown. Other faces, endings or oxygen contents can give very different values."], "substrate": {"formula": "CaZn2As2", "space_group": "P-3m1", "lattice_lengths_A": [4.134, 4.134, 6.963], "face": "(0001)", "cells_in_the_ending": 1, "outer_planes_before_relaxing": "Zn, As at 0.8 Å, Ca at 2.6 Å", "hse06_gap_eV": 1.21, "r2scan_rvv10_gap_without_spin_orbit_coupling_eV": 0.89, "spin_orbit_coupling_included": true, "bare_ionisation_energy_eV": 4.57, "bare_electron_affinity_eV": 3.36}, "film": {"formula": "WB2", "space_group": "P6_3/mmc", "lattice_lengths_A": [3.006, 3.006, 13.93], "face": "(0001)", "cells_in_the_ending": 1, "outer_planes_before_relaxing": "W, B at 1.6 Å, B at 2.2 Å", "note": "The lattice lengths are the unstrained crystal's, and the bare levels the strained film's.", "bare_work_function_eV": 4.89}, "fit": "7 cells of WB₂(0001) on 4 of CaZn₂As₂(0001), with [1-540] along [11-20], in 59.2 Å² and 164 atoms; the film is strained by +4.0% and +4.0% in the plane and −1.9% along its normal", "values": {"electron_barrier_eV": 0.64, "hole_barrier_eV": 0.57, "work_of_separation_J_per_m2": 2.73, "shortest_distance_across_A": 2.56, "interface_dipole_eV": 0.89}, "standard_errors": {}, "definitions": {"electron_barrier_eV": "The substrate's conduction edge less the Fermi level.", "hole_barrier_eV": "The Fermi level less the substrate's valence edge.", "work_of_separation_J_per_m2": "The energy to part the interface into two relaxed slabs, with the film still strained.", "shortest_distance_across_A": "The shortest distance between an atom of the substrate and one of the film.", "interface_dipole_eV": "How far joining raises the film's levels against the substrate's, from where a common vacuum level puts them."}, "search": ["the learned potential PET-MAD, with D3's dispersion, relaxed 32 placings of 2 pairs of endings, and has a work of separation of 2.99 J/m² for this one", "CaZn₂As₂ ends, before relaxing and in one cell of its face, in Zn, As at 0.8 Å, Ca at 2.6 Å", "WB₂ ends, before relaxing and in one cell of its face, in W, B at 1.6 Å, B at 2.2 Å"], "other_endings": [], "bonding": "shortest distance across 2.56 Å (W–Zn, the film's atom first); contacts within 1.17 times their covalent radii and 0.7 Å of both atoms' shortest: W–Zn 20.3 per nm² at 2.56–2.78 Å, W–As 11.8 per nm² at 2.74–3.20 Å", "structure": {"cell_A": [[8.267, 0.0, 0.0], [-4.134, 7.16, 0.0], [0.0, 0.0, 53.76]], "symbols": "Zn As Ca As Zn Zn As Ca As Zn Zn As Ca As Zn Zn As Ca As Zn Zn As Ca As Zn Zn As Ca As Zn Zn As Ca As Zn Zn As Ca As Zn Zn As Ca As Zn Zn As Ca As Zn Zn As Ca As Zn Zn As Ca As Zn Zn As Ca As Zn Zn As Ca As Zn Zn As Ca As Zn Zn As Ca As Zn B B W B B W B B W B B W B B W B B W B B W B B W B B W B B W B B W B B W B B W B B W B B W B B W B B W B B W B B W B B W B B W B B W B B W B B W B B W B B W B B W B B W", "substrate_atoms": 80, "positions_from_the_learned_potential_A": [[2.07, 1.19, 7.02], [-0.0, 2.39, 7.39], [0.0, 0.0, 9.33], [2.07, 1.19, 11.13], [0.0, 2.39, 11.9], [2.07, 1.19, 13.72], [0.0, 2.39, 14.49], [0.0, 0.0, 16.29], [2.07, 1.19, 18.09], [0.0, 2.39, 18.86], [2.07, 1.19, 20.68], [0.0, 2.39, 21.45], [0.0, 0.0, 23.25], [2.07, 1.19, 25.05], [0.0, 2.39, 25.83], [2.07, 1.19, 27.64], [-0.01, 2.4, 28.43], [4.01, 7.13, 30.17], [2.07, 1.19, 31.39], [0.24, 1.92, 32.67], [0.0, 4.77, 7.02], [-2.07, 5.97, 7.39], [-2.06, 3.58, 9.33], [-0.0, 4.77, 11.13], [-2.07, 5.97, 11.9], [0.0, 4.77, 13.72], [-2.07, 5.97, 14.49], [-2.07, 3.58, 16.29], [0.0, 4.77, 18.09], [-2.07, 5.97, 18.86], [0.0, 4.77, 20.68], [-2.07, 5.97, 21.45], [-2.07, 3.58, 23.25], [0.0, 4.77, 25.05], [-2.07, 5.97, 25.83], [0.0, 4.77, 27.64], [-2.08, 5.95, 28.43], [6.2, 3.58, 30.3], [-0.0, 4.65, 32.36], [-1.79, 6.39, 32.66], [6.2, 1.19, 7.02], [4.13, 2.39, 7.39], [4.14, 0.0, 9.33], [6.2, 1.19, 11.13], [4.13, 2.39, 11.9], [6.2, 1.19, 13.72], [4.13, 2.39, 14.49], [4.13, 0.0, 16.29], [6.2, 1.19, 18.09], [4.13, 2.39, 18.86], [6.2, 1.19, 20.68], [4.13, 2.39, 21.45], [4.13, 0.0, 23.25], [6.2, 1.19, 25.05], [4.13, 2.39, 25.83], [6.2, 1.19, 27.64], [4.15, 2.39, 28.43], [0.09, 7.07, 30.17], [6.11, 1.24, 32.34], [3.64, 2.42, 32.65], [4.13, 4.77, 7.02], [2.06, 5.97, 7.39], [2.07, 3.58, 9.33], [4.13, 4.77, 11.13], [2.07, 5.97, 11.9], [4.13, 4.77, 13.72], [2.07, 5.97, 14.49], [2.07, 3.58, 16.29], [4.13, 4.77, 18.09], [2.07, 5.97, 18.86], [4.13, 4.77, 20.68], [2.07, 5.97, 21.45], [2.07, 3.58, 23.25], [4.13, 4.77, 25.05], [2.07, 5.97, 25.83], [4.13, 4.77, 27.64], [2.07, 5.96, 28.38], [2.09, 3.7, 30.17], [4.21, 4.84, 32.35], [2.05, 5.96, 32.63], [6.79, 1.85, 46.72], [5.6, 0.49, 46.74], [5.01, 2.2, 45.22], [5.6, 0.49, 43.64], [5.01, 2.19, 42.99], [5.6, 0.49, 41.44], [6.78, 1.85, 39.91], [5.01, 2.19, 39.91], [5.6, 0.48, 38.39], [5.01, 2.17, 36.84], [5.6, 0.47, 36.12], [5.17, 2.22, 34.71], [4.42, 3.9, 46.72], [3.24, 2.53, 46.74], [2.65, 4.24, 45.22], [3.24, 2.53, 43.64], [2.65, 4.24, 42.99], [3.24, 2.53, 41.44], [4.42, 3.9, 39.91], [2.65, 4.24, 39.91], [3.24, 2.53, 38.39], [2.66, 4.25, 36.78], [3.27, 2.52, 36.13], [2.74, 4.18, 34.63], [3.83, 0.83, 46.72], [-1.48, 6.63, 46.74], [2.06, 1.17, 45.22], [-1.48, 6.63, 43.64], [2.06, 1.17, 42.99], [-1.48, 6.63, 41.44], [3.83, 0.83, 39.91], [2.06, 1.17, 39.91], [-1.49, 6.62, 38.38], [2.06, 1.17, 36.77], [-1.51, 6.61, 36.13], [2.08, 1.19, 34.62], [2.06, 5.94, 46.72], [0.88, 4.58, 46.74], [0.29, 6.29, 45.22], [0.88, 4.58, 43.64], [0.29, 6.28, 42.99], [0.88, 4.58, 41.44], [2.06, 5.94, 39.91], [0.29, 6.28, 39.91], [0.89, 4.58, 38.38], [0.29, 6.27, 36.79], [0.89, 4.58, 36.1], [0.19, 6.25, 34.63], [1.47, 2.88, 46.72], [0.29, 1.51, 46.74], [-0.3, 3.22, 45.22], [0.29, 1.51, 43.64], [-0.3, 3.21, 42.99], [0.29, 1.51, 41.44], [1.47, 2.88, 39.91], [-0.3, 3.22, 39.91], [0.29, 1.51, 38.38], [-0.28, 3.23, 36.84], [0.29, 1.54, 36.13], [-0.43, 3.32, 34.71], [-3.25, 6.97, 46.72], [3.83, 5.6, 46.74], [7.38, 0.15, 45.22], [3.83, 5.6, 43.64], [7.37, 0.15, 42.99], [3.83, 5.6, 41.44], [-3.26, 6.97, 39.91], [7.37, 0.15, 39.91], [3.82, 5.61, 38.38], [7.37, 0.15, 36.78], [3.83, 5.61, 36.1], [7.36, 0.27, 34.63], [-0.89, 4.92, 46.72], [6.19, 3.56, 46.74], [-2.66, 5.26, 45.22], [6.19, 3.56, 43.64], [-2.66, 5.26, 42.99], [6.19, 3.56, 41.44], [-0.89, 4.92, 39.91], [-2.67, 5.26, 39.91], [6.19, 3.56, 38.43], [-2.69, 5.28, 36.83], [6.19, 3.55, 36.23], [-2.69, 5.09, 34.7]], "relaxed_positions_A": [[2.07, 1.19, 7.02], [-0.0, 2.39, 7.39], [0.0, 0.0, 9.33], [2.07, 1.19, 11.13], [0.0, 2.39, 11.9], [2.07, 1.19, 13.72], [0.0, 2.39, 14.49], [0.0, 0.0, 16.29], [2.07, 1.19, 18.09], [0.0, 2.39, 18.86], [2.07, 1.19, 20.68], [0.0, 2.39, 21.45], [0.0, 0.0, 23.25], [2.07, 1.19, 25.05], [0.0, 2.39, 25.83], [2.07, 1.19, 27.64], [-0.01, 2.4, 28.43], [4.01, 7.14, 30.18], [2.06, 1.2, 31.42], [0.2, 1.9, 32.7], [0.0, 4.77, 7.02], [-2.07, 5.97, 7.39], [-2.06, 3.58, 9.33], [-0.0, 4.77, 11.13], [-2.07, 5.97, 11.9], [0.0, 4.77, 13.72], [-2.07, 5.97, 14.49], [-2.07, 3.58, 16.29], [0.0, 4.77, 18.09], [-2.07, 5.97, 18.86], [0.0, 4.77, 20.68], [-2.07, 5.97, 21.45], [-2.07, 3.58, 23.25], [0.0, 4.77, 25.05], [-2.07, 5.97, 25.83], [0.0, 4.77, 27.64], [-2.07, 5.95, 28.42], [6.2, 3.58, 30.36], [0.01, 4.67, 32.32], [-1.74, 6.41, 32.7], [6.2, 1.19, 7.02], [4.13, 2.39, 7.39], [4.14, 0.0, 9.33], [6.2, 1.19, 11.13], [4.13, 2.39, 11.9], [6.2, 1.19, 13.72], [4.13, 2.39, 14.49], [4.13, 0.0, 16.29], [6.2, 1.19, 18.09], [4.13, 2.39, 18.86], [6.2, 1.19, 20.68], [4.13, 2.39, 21.45], [4.13, 0.0, 23.25], [6.2, 1.19, 25.05], [4.13, 2.39, 25.83], [6.2, 1.19, 27.64], [4.15, 2.38, 28.42], [0.08, 7.07, 30.18], [6.1, 1.21, 32.33], [3.61, 2.44, 32.7], [4.13, 4.77, 7.02], [2.06, 5.97, 7.39], [2.07, 3.58, 9.33], [4.13, 4.77, 11.13], [2.07, 5.97, 11.9], [4.13, 4.77, 13.72], [2.07, 5.97, 14.49], [2.07, 3.58, 16.29], [4.13, 4.77, 18.09], [2.07, 5.97, 18.86], [4.13, 4.77, 20.68], [2.07, 5.97, 21.45], [2.07, 3.58, 23.25], [4.13, 4.77, 25.05], [2.07, 5.97, 25.83], [4.13, 4.77, 27.64], [2.07, 5.96, 28.37], [2.1, 3.69, 30.17], [4.2, 4.85, 32.36], [2.04, 5.95, 32.59], [6.8, 1.86, 46.74], [5.61, 0.49, 46.76], [5.03, 2.2, 45.24], [5.61, 0.49, 43.67], [5.02, 2.19, 43.02], [5.61, 0.49, 41.46], [6.79, 1.86, 39.93], [5.02, 2.2, 39.93], [5.61, 0.48, 38.39], [5.02, 2.19, 36.83], [5.62, 0.48, 36.12], [5.16, 2.2, 34.72], [4.43, 3.9, 46.74], [3.25, 2.54, 46.76], [2.66, 4.24, 45.24], [3.25, 2.54, 43.67], [2.66, 4.24, 43.02], [3.25, 2.54, 41.46], [4.43, 3.9, 39.93], [2.66, 4.24, 39.93], [3.25, 2.53, 38.39], [2.67, 4.25, 36.78], [3.28, 2.53, 36.13], [2.73, 4.21, 34.64], [3.84, 0.83, 46.74], [-1.47, 6.63, 46.76], [2.07, 1.18, 45.24], [-1.47, 6.63, 43.67], [2.07, 1.17, 43.02], [-1.47, 6.63, 41.46], [3.84, 0.83, 39.93], [2.07, 1.17, 39.93], [-1.48, 6.63, 38.39], [2.07, 1.18, 36.77], [-1.49, 6.62, 36.13], [2.07, 1.2, 34.62], [2.07, 5.95, 46.74], [0.89, 4.58, 46.76], [0.3, 6.29, 45.24], [0.89, 4.58, 43.67], [0.3, 6.28, 43.02], [0.89, 4.58, 41.46], [2.07, 5.95, 39.93], [0.3, 6.29, 39.93], [0.9, 4.59, 38.39], [0.3, 6.3, 36.78], [0.9, 4.6, 36.13], [0.23, 6.23, 34.63], [1.48, 2.88, 46.74], [0.3, 1.51, 46.76], [-0.29, 3.22, 45.24], [0.3, 1.51, 43.67], [-0.29, 3.22, 43.02], [0.3, 1.51, 41.46], [1.48, 2.88, 39.93], [-0.29, 3.22, 39.93], [0.3, 1.51, 38.39], [-0.27, 3.23, 36.83], [0.29, 1.55, 36.12], [-0.35, 3.36, 34.72], [-3.24, 6.97, 46.74], [3.84, 5.61, 46.76], [7.39, 0.15, 45.24], [3.84, 5.61, 43.67], [7.39, 0.15, 43.02], [3.84, 5.61, 41.46], [-3.25, 6.97, 39.93], [7.38, 0.15, 39.93], [3.82, 5.62, 38.39], [7.38, 0.16, 36.77], [3.83, 5.61, 36.12], [7.36, 0.24, 34.62], [-0.88, 4.92, 46.74], [6.2, 3.56, 46.76], [-2.65, 5.27, 45.24], [6.2, 3.56, 43.67], [-2.65, 5.26, 43.02], [6.2, 3.56, 41.46], [-0.88, 4.92, 39.93], [-2.65, 5.26, 39.93], [6.2, 3.56, 38.43], [-2.66, 5.29, 36.84], [6.21, 3.56, 36.21], [-2.7, 5.16, 34.72]], "largest_force_eV_per_A": 0.054}, "run_times": ["structure search with the learned potential PET-MAD and D3 (164 atoms): 249 s on 16 vCPUs (AMD EPYC).", "r²SCAN+rVV10 potentials and edges of a bulk crystal in our DFT code (5 atoms): 8 s on 16 vCPUs (Intel Xeon).", "HSE06 band edges of a bulk crystal in our DFT code (5 atoms): 12 s on 16 vCPUs (Intel Xeon).", "r²SCAN+rVV10 relaxation of a slab in our DFT code, 3 runs (80 to 164 atoms): 29 to 365 s each on 16 vCPUs (AMD EPYC, Intel Xeon).", "r²SCAN+rVV10 single point of a slab in our DFT code (164 atoms): 412 s on 60 vCPUs (Intel Xeon).", "r²SCAN+rVV10 single point of a slab in our DFT code, 2 runs (80 to 84 atoms): 233 to 410 s each on 16 vCPUs (Intel Xeon)."]}